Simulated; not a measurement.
{"property": "nucleation of a metal on a surface: a small cluster, flat against heaped", "metal": "Ta", "atoms": 2, "substrate": "α-cristobalite SiO₂(101) with 4.9 F per nm²", "series": ["Ta clusters on α-cristobalite SiO₂(101) with 4.9 F per nm², by the number of atoms", "Clusters of 2 atoms on α-cristobalite SiO₂(101) with 4.9 F per nm², by the metal", "Clusters of 2 Ta atoms, by the substrate"], "slab": "The slab was cut from the bulk crystal, with two sheets of tetrahedra. Its lowest layers are held at the bulk's places, and their cut bonds are capped with H. Its top was annealed with the learned potential PET-MAD-S 1.6, and r²SCAN+rVV10 then chose among several forms. Its cell has 104 atoms.", "method": "Plane-wave PAW DFT, with a dipole correction, a 2×2 k-mesh and 0.03 eV of Gaussian smearing, from which the energies are extrapolated to none. r²SCAN+rVV10 (cutoff 570 eV) chose the structures. PBEsol (510 eV) and rev-vdW-DF2 (510 eV) relaxed those again wherever they give a value, with no wider search. All are on r²SCAN+rVV10's lattice. HSE06+D3(BJ) (510 eV) gives single points on r²SCAN+rVV10's structures. In the DFT code each final energy had a search for lower electronic states with collinear spins, which doesn't try every magnetic order. There is no spin–orbit, zero-point or thermal term, and no vibrations were calculated. The free atom is in each method's lowest state, which needn't be the real atom's.", "search": "The learned potentials PET-MAD-S v1.6.0 and PET-OMat-S v1.0.0 (with D3) and a third one relaxed 350 random, grown and altered starts, and any that split or came within 4.3 Å of its periodic image was dropped. r²SCAN+rVV10 at 450 eV on a 1×1 k-mesh shifted off Γ began to relax 20 of their low structures, and went on with 9, of which 4 had the full settings. A potential also chose some of the relaxations' steps, but every structure here ends on DFT's own forces (at most 0.06 eV/Å, or 0.08 in the other relaxed methods).", "definitions": "A cluster is heaped if an atom sits on top of others, or stands over 1.2 Å above one and clearly further from the slab, so an upright one counts. Any other is called flat, and can be tilted, puckered or even three-dimensional. Either may be a saddle. One under which a bond of the slab has parted counts apart, as reacted. Reactions, alloying and defects weren't searched for. But for their difference, the energies are of the lower of flat and heaped, and a positive binding is a gain.", "known_errors": "This method missed our own marks against measurements. In r²SCAN+rVV10, dimers' binding on metals had a median error of 47% (0.09 eV; always guessing the measured median gives 34%), too strong in 6 of 14, with the right sign in 10 of 11 changes over 0.1 eV. Lone atoms' binding, nearly all on metals, had a median error of 26% (0.53 eV; always guessing the measured median gives 15%), too strong in 21 of 26, with the right sign in 48 of 62 changes over 0.1 eV. Whether the flat cluster of six is the lower gave the observed wetting in 50 of 59 pairs, and wrongly said 'wets' in 9 and 'does not wet' in 0, while guessing that metals alone are wetted gets 50. No nitride, silica or passivated face was among these. A search of twice the effort from another seed, on 25 random pairs of this sort, ended over 0.1 eV lower for 8 of 129 structures and as much higher for 1 (by at most 1.2 eV, or 11% of that one's binding against free atoms). It found 6 forms that the first hadn't, and missed 3. With a denser mesh (and a metal one layer thicker) or a wider sheet, the binding per atom of 12 clusters of four against free atoms moved by at most 0.09 eV (2%). Heaped less flat moved by at most 0.11 eV (10% of its mean size), but for one case whose new search missed the lowest heap, by 2.0 eV.", "doubts": ["Some of these results are doubtful; see the notes after them."], "note": "Its heaped form reaches 1.6 Å deeper than the flat one, into the surface or a hollow of it, and so isn't a mound on top.", "energies_eV": {"heaped less flat, for the whole cluster (positive if flat is lower)": {"r²SCAN+rVV10": 1.37, "PBEsol": 0.94, "rev-vdW-DF2": 1.16, "HSE06+D3(BJ)": 1.29}, "binding per atom, against lone adatoms": {"r²SCAN+rVV10": 2.77, "PBEsol": 3.4, "rev-vdW-DF2": 2.94, "HSE06+D3(BJ)": 2.36}, "binding of the last atom, against a lone adatom": {"r²SCAN+rVV10": 5.54, "PBEsol": 6.79, "rev-vdW-DF2": 5.87, "HSE06+D3(BJ)": 4.73}, "energy per atom over the bulk metal": {"r²SCAN+rVV10": 5.31, "PBEsol": 5.44, "rev-vdW-DF2": 5.14}, "binding per atom, against free atoms": {"r²SCAN+rVV10": 3.0, "PBEsol": 3.49, "rev-vdW-DF2": 3.12, "HSE06+D3(BJ)": 2.75}}, "agreement_on_the_sign": {"heaped less flat, for the whole cluster (positive if flat is lower)": "all 4 methods agree", "binding per atom, against lone adatoms": "all 4 methods agree"}, "reacted_over_the_lowest_intact_in_r²SCAN+rVV10_eV": -3.14, "structures_in_r²SCAN+rVV10": {"surface_cell_ang": [[12.86, 0.0], [-2.05, 12.69]], "flat": {"shape": "a line", "raised_atoms": 0, "distances_between_neighbours_ang": [2.32], "each_atom's_nearest_in_the_slab_ang": ["F 2.12", "O 2.16"], "heights_over_the_clean_slab's_highest_atom_but_H_ang": [1.06, 0.75], "largest_move_of_a_slab_atom_but_H_ang": 1.47, "bader_charge_e": 0.99, "atoms'_Hirshfeld_moments_muB": [-1.3, 1.3], "moment_of_the_cell_muB": 0.0, "highest_filled_and_lowest_empty_level_on_the_mesh_from_the_vacuum_eV": [-4.38, -3.09], "binding_within_the_cluster_lifted_off_and_frozen_eV": 3.91, "binding_of_that_frozen_cluster_to_the_slab_eV": 2.08, "distance_to_its_periodic_image_ang": 11.4, "atoms_from_its_middle_ang": ["Ta -0.70 -0.91 0.16", "Ta 0.70 0.91 -0.16"], "nearest_slab_atoms_ang": ["F -2.01 -0.96 -1.51", "O 0.64 1.32 -2.28", "Si -0.77 0.23 -2.16", "F -0.78 -3.96 -1.35"]}, "heaped": {"shape": "a line", "raised_atoms": 1, "distances_between_neighbours_ang": [2.21], "each_atom's_nearest_in_the_slab_ang": ["Si 3.09, F 3.37, O 3.38, O 3.52", "O 2.28, O 2.40, O 2.45, O 2.46, Si 2.55"], "heights_over_the_clean_slab's_highest_atom_but_H_ang": [1.33, -0.8], "largest_move_of_a_slab_atom_but_H_ang": 0.76, "bader_charge_e": 0.77, "atoms'_Hirshfeld_moments_muB": [0.9, -0.7], "moment_of_the_cell_muB": 0.0, "highest_filled_and_lowest_empty_level_on_the_mesh_from_the_vacuum_eV": [-4.11, -2.77], "binding_within_the_cluster_lifted_off_and_frozen_eV": 4.0, "binding_of_that_frozen_cluster_to_the_slab_eV": 0.63, "distance_to_its_periodic_image_ang": 12.4, "atoms_from_its_middle_ang": ["Ta 0.03 -0.31 1.06", "Ta -0.03 0.31 -1.06"], "nearest_slab_atoms_ang": ["O -0.93 -1.51 -2.11", "O 1.79 -1.12 -1.71", "O 0.59 2.30 -2.34", "O -1.80 1.90 -1.65", "Si 0.48 -2.18 -1.36", "Si -0.91 2.89 -2.62", "Si -3.21 1.05 -1.70", "Si 2.18 2.58 -2.14", "Si 2.81 -0.38 -2.71", "O 2.96 1.19 -2.32", "F 0.57 -3.36 -0.27"]}, "reacted": {"shape": "a line", "distances_between_neighbours_ang": [2.43], "each_atom's_nearest_in_the_slab_ang": ["F 1.87", "F 1.87"], "heights_over_the_clean_slab's_highest_atom_but_H_ang": [-0.04, -0.2], "slab_bonds_parted": {"F–Si": 2}, "largest_move_of_a_slab_atom_but_H_ang": 2.63, "bader_charge_e": 2.5, "atoms'_Hirshfeld_moments_muB": [0.0, 0.0], "moment_of_the_cell_muB": 0.0, "highest_filled_and_lowest_empty_level_on_the_mesh_from_the_vacuum_eV": [-5.58, -4.16], "distance_to_its_periodic_image_ang": 10.6, "atoms_from_its_middle_ang": ["Ta -0.57 1.07 0.08", "Ta 0.57 -1.07 -0.08"], "nearest_slab_atoms_ang": ["F 0.99 -1.41 1.71", "F -1.35 1.10 1.78", "O -0.74 -1.91 -1.70", "O 0.58 1.94 -1.66", "Si -1.63 -0.37 -1.63", "Si 1.88 0.79 -1.29", "F -1.74 3.51 -0.04", "F 2.19 -3.38 -0.31", "Si -0.49 1.89 -2.93", "O 2.19 -0.07 -2.70", "O -1.21 0.45 -3.05"]}}, "states_in_HSE06+D3(BJ)": {"flat": {"moment_of_the_cell_muB": 0.0, "highest_filled_and_lowest_empty_level_on_the_mesh_from_the_vacuum_eV": [-4.6, -2.86]}, "heaped": {"moment_of_the_cell_muB": 0.0, "highest_filled_and_lowest_empty_level_on_the_mesh_from_the_vacuum_eV": [-4.3, -2.34]}, "clean slab": {"band_edges_from_the_vacuum_on_a_2x2_mesh_through_Gamma_eV": [-10.29, -2.06]}, "D3's_part_of_heaped_less_flat_which_can_jump_with_coordination_eV": -0.17}, "lone_adatom": {"binding_against_the_free_atom_eV": {"r²SCAN+rVV10": 0.23, "PBEsol": 0.1, "rev-vdW-DF2": 0.18, "HSE06+D3(BJ)": 0.39}, "in_r²SCAN+rVV10": {"each_atom's_nearest_in_the_slab_ang": ["F 3.10, O 3.45"], "heights_over_the_clean_slab's_highest_atom_but_H_ang": [1.34], "largest_move_of_a_slab_atom_but_H_ang": 0.04, "bader_charge_e": 0.11, "atoms'_Hirshfeld_moments_muB": [2.9], "moment_of_the_cell_muB": 3.0, "highest_filled_and_lowest_empty_level_on_the_mesh_from_the_vacuum_eV": [-4.72, -3.5]}}, "free_atom's_unpaired_electrons": {"r²SCAN+rVV10": 3.0, "PBEsol": 3.0, "rev-vdW-DF2": 3.0, "HSE06+D3(BJ)": 3.0}, "bulk_metal_cohesive_energy_eV": {"r²SCAN+rVV10": 8.3, "PBEsol": 8.93, "rev-vdW-DF2": 8.26}, "clean_slab_in_r²SCAN+rVV10": {"band_edges_from_the_vacuum_on_a_2x2_mesh_through_Gamma_eV": [-9.39, -2.32]}, "notes_on_the_results": {"doubts": ["An atom of the heaped cluster lies 0.8 Å below the slab's highest atom but H, and so in the surface or a hollow of it.", "With 1 and 2 Ta a reacted structure lies lower in r²SCAN+rVV10, so the intact ones that the energies use are only metastable.", "The program questioned the state or energy of the flat cluster in rev-vdW-DF2 (unconfirmed_state)."]}, "run_times": ["relaxations with a learned potential, and not DFT, 6 runs (105 to 106 atoms): 1 to 12 s each on one shared H100.", "search for a cluster's structures on the learned potential PET-MAD-S v1.6.0, 2 runs (105 to 106 atoms): 347 to 531 s each on 8 vCPUs (AMD EPYC, Intel Xeon).", "search for a cluster's structures on the learned potential PET-OMat-S v1.0.0, 2 runs (105 to 106 atoms): 256 to 581 s each on 8 vCPUs (AMD EPYC, Intel Xeon).", "r²SCAN+rVV10 points of a first look at a cluster, in the DFT code, 17 runs (105 to 106 atoms): 168 to 1,830 s each on 8 vCPUs (AMD EPYC, Intel Xeon).", "r²SCAN+rVV10 points of a first look at a cluster (first steps chosen on PET-MAD-S v1.6.0, corrected to them), in the DFT code, 8 runs (105 to 106 atoms): 169 to 2,550 s each on 8 vCPUs (AMD EPYC, Intel Xeon).", "r²SCAN+rVV10 points of a first look at a cluster (first steps chosen on PET-OMat-S v1.0.0, corrected to them), in the DFT code, 6 runs (105 to 106 atoms): 190 to 1,739 s each on 8 vCPUs (AMD EPYC, Intel Xeon).", "r²SCAN+rVV10 points that relax a cluster, in the DFT code, 6 runs (105 to 106 atoms): 233 to 1,003 s each on 8 vCPUs (AMD EPYC, Intel Xeon).", "r²SCAN+rVV10 points that relax a cluster (first steps chosen on PET-MAD-S v1.6.0, corrected to them), in the DFT code, 4 runs (105 to 106 atoms): 502 to 2,023 s each on 8 vCPUs (AMD EPYC 9755, Intel Xeon).", "r²SCAN+rVV10 points that relax a cluster (first steps chosen on PET-OMat-S v1.0.0, corrected to them), in the DFT code, 5 runs (105 to 106 atoms): 154 to 884 s each on 8 vCPUs (AMD EPYC, Intel Xeon).", "r²SCAN+rVV10 points that relax a cluster, with the search for lower states, in the DFT code, 5 runs (105 to 106 atoms): 363 to 1,046 s each on 16 vCPUs (AMD EPYC, Intel Xeon).", "r²SCAN+rVV10 points that relax a cluster, with the search for lower states (first steps chosen on PET-OMat-S v1.0.0, corrected to them), in the DFT code (106 atoms): 771 s on 16 vCPUs (AMD EPYC 9755).", "PBEsol points that relax a cluster, with the search for lower states, in the DFT code, 3 runs (105 to 106 atoms): 370 to 469 s each on 16 vCPUs (AMD EPYC, Intel Xeon).", "rev-vdW-DF2 points that relax a cluster, with the search for lower states, in the DFT code, 3 runs (105 to 106 atoms): 194 to 2,389 s each on 16 vCPUs (AMD EPYC, Intel Xeon).", "HSE06+D3(BJ) single point of a cluster on its slab, with the search for lower states, in the DFT code, 3 runs (105 to 106 atoms): 1,066 to 4,541 s each on 32 vCPUs (AMD EPYC, AMD EPYC 9755, Intel Xeon).", "r²SCAN+rVV10 single points of a cluster lifted off its slab, with the search for lower states, in the DFT code, 2 runs (2 atoms): 138 to 193 s each on 8 vCPUs (AMD EPYC 9755).", "r²SCAN+rVV10 relaxation of a clean slab (104 atoms): 128 s on 16 vCPUs (AMD EPYC).", "test of whether clusters break a slab's bonds, on the learned potential PET-MAD-S v1.6.0 (108 atoms): 514 s on 4 vCPUs (AMD EPYC).", "test of whether clusters break a slab's bonds, on the learned potential PET-OMat-S v1.0.0 (108 atoms): 426 s on 4 vCPUs (AMD EPYC).", "drawing of a cluster's random starts, 14 runs (105 to 110 atoms): 1 to 5 s each on 4 vCPUs (AMD EPYC, Intel Xeon).", "PBEsol relaxation of a clean slab, 2 runs (104 atoms): 28 to 77 s each on 16 vCPUs (AMD EPYC).", "rev-vdW-DF2 relaxation of a clean slab, 2 runs (104 atoms): 52 to 108 s each on 16 vCPUs (AMD EPYC).", "r²SCAN+rVV10 single point of a clean slab, with the search for lower states, in the DFT code (104 atoms): 101 s on 16 vCPUs (AMD EPYC).", "r²SCAN+rVV10 states of a free atom in the DFT code (1 atoms): 64 s on 8 vCPUs (AMD EPYC).", "r²SCAN+rVV10 relaxation of a bulk metal in the DFT code (1 atoms): 18 s on 8 vCPUs (AMD EPYC).", "r²SCAN+rVV10 single point of a clean slab, for its band edges, in the DFT code (104 atoms): 9 s on one H200.", "PBEsol single point of a clean slab, with the search for lower states, in the DFT code (104 atoms): 59 s on 16 vCPUs (AMD EPYC).", "PBEsol states of a free atom in the DFT code (1 atoms): 22 s on 8 vCPUs (AMD EPYC).", "PBEsol relaxation of a bulk metal in the DFT code (1 atoms): 12 s on 8 vCPUs (AMD EPYC).", "rev-vdW-DF2 single point of a clean slab, with the search for lower states, in the DFT code (104 atoms): 75 s on 16 vCPUs (AMD EPYC).", "rev-vdW-DF2 states of a free atom in the DFT code (1 atoms): 44 s on 8 vCPUs (AMD EPYC).", "rev-vdW-DF2 relaxation of a bulk metal in the DFT code (1 atoms): 13 s on 8 vCPUs (AMD EPYC).", "HSE06+D3(BJ) single point of a clean slab, with the search for lower states, in the DFT code (104 atoms): 43 s on one H200.", "HSE06+D3(BJ) states of a free atom in the DFT code (1 atoms): 63 s on 8 vCPUs (AMD EPYC).", "HSE06+D3(BJ) single point of a clean slab, for its band edges, in the DFT code (104 atoms): 10 s on one H100."]}